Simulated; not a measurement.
{"formula": "YTa6C3S6", "space_group": "C2/m", "property": "plasma frequency and Fermi velocity", "method": {"name": "r²SCAN", "program": "The DFT code and BoltzTraP2 26.3.1", "known_error": "In our tests on 28 metals, its plasma frequencies missed the measured ones by 13% in the median and were mostly too high, most of all in the magnets Fe and FeSn, at 1.7 and 2.6 times the measured."}, "notes": ["BoltzTraP2 interpolated the bands from 1800 irreducible k-points. The sums over the Fermi surface are at 300 K, without spin–orbit coupling. The plasma frequency is Drude's, unscreened. All electrons are taken to have one mean free path λ, which isn't calculated. Correlations that make electrons heavier are left out."], "values": {"plasma_frequency_eV": 3.8, "rms_fermi_velocity_1e5_m_per_s": 6.36, "resistivity_times_mean_free_path_1e-16_ohm_m2": 22.9, "lowest_plasma_frequency_eV": 0.99, "highest_plasma_frequency_eV": 4.61, "resistivity_times_mean_free_path_along_best_axis_1e-16_ohm_m2": 15.8, "resistivity_times_mean_free_path_along_worst_axis_1e-16_ohm_m2": 202}, "structure": {"cell": {"a": 5.779, "b": 10.008, "c": 9.464, "beta": 101.73}, "sites": [["Y", "2a", 0, 0, 0], ["Ta", "4i", 0.1272, 0, 0.3808], ["Ta", "8j", 0.1267, 0.3333, 0.3801], ["C", "2d", 0, 0.5, 0.5], ["C", "4h", 0, 0.1671, 0.5], ["S", "4i", 0.2709, 0, 0.7985], ["S", "8j", 0.2362, 0.169, 0.2016]], "relaxed_in": "r²SCAN", "starting_structure": "a guess, made by putting other elements into another crystal's structure, and relaxing or resizing it with learned potentials"}, "ground_state": {"method": "r²SCAN", "program": "dft", "energy_above_hull_meV_per_atom": 9, "magnetic_order": "none"}, "notes_on_the_results": {"notes": ["The plasma frequency is 4.61 eV along b, 4.60 along a and 0.99 normal to the ab plane, with a root mean square of 3.80. On their own k-mesh, these sums have 0.23 states per eV and atom at the Fermi level.", "The resistivity times λ is 15.8 × 10⁻¹⁶ Ω m² along b, 15.9 along a and 202 normal to the ab plane, with a harmonic mean of 22.9."]}, "run_times": {"this_property": ["r²SCAN single point with band energies, 8 runs (16 atoms, 168 k-points): from 17 s (bands at 88 k-points) to 49 s (bands at 610 k-points) on 16 vCPUs (AMD EPYC), summing to 4.7 min.", "BoltzTraP2, band interpolation and Boltzmann transport, 4 runs (16 atoms, 7 bands): from 4 s (88 irreducible k-points) to 20 s (1,800 irreducible k-points) on 4 vCPUs (AMD EPYC), summing to 34 s.", "Together these used 77 vCPU-minutes."]}}